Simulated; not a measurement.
{"property": "how strain changes a point defect's energies", "host": "germanium", "formula": "Ge", "defect": "Ga on a site of Ge paired with P on a site of Ge", "symbol": "Ga_Ge–P_Ge", "method": "Plane-wave PAW DFT, in a supercell of 256 sites with one k-point away from Γ, Gaussian smearing of 0.01 eV and no symmetry, at 0 K and without vibrations, dispersion or spin–orbit coupling. Each charge starts from its own lowest site, structure and spin, which a search of many sites, rebonded shapes and random moves had found in r²SCAN and HSE06, without strain and with an older build. HSE06 relaxed the atoms to 0.005 eV/Å without strain, and to 0.01 at each strain of the series. DD-r²SCAN and r²SCAN each moved the atoms again, without strain. Each method has its own lattice and elastic constants, and its cutoff's middle is 390 eV in HSE06, 450 eV in DD-r²SCAN and 450 eV in r²SCAN. DD-r²SCAN is a dielectric-dependent global hybrid on r²SCAN, whose 5.8% of exact exchange is the inverse of r²SCAN's optical permittivity. Each relaxed cell was searched for lower electronic states. A strained one starts from the unstrained structure and magnetic order, so another form may come lower under strain. Dipoles come from the stress less the perfect supercell's, averaged over the defect's own symmetry.", "known_error": "Against measurements, and as a share of their mean size, HSE06 missed the volumes of 12 dopants in Si, Ge, GaAs and diamond by 20% on average, the pressure shifts of 16 levels in Si, Ge, GaAs and InP by 19%, and the traceless dipoles of 6 defects in Si and diamond by 26%, with every clear sign right. Most of those levels' shifts are largely the band's own. No other host was checked, and so no oxide or nitride.", "definitions": "Strain and stress are positive in tension. The conventional cell's a lies along x and its b in the plane of x and y, and tensors are listed as xx, yy, zz, yz, xz and xy. The elastic dipole is minus the formation energy's slope in the strain, with the atoms' chemical potentials fixed. The relaxation volume is that energy's slope in the pressure, where 1 Å³ is 6.24 meV/GPa. It's the crystal's change of volume at a fixed number of sites. An atom's listed neighbours are only its nearest, and may leave out bonds that are over about a tenth longer. Germanium's gap and conduction edge are taken at L, as in the real crystal, though a method can put Γ lower. Under biaxial strain the crystal is a film on the named plane with a free face, and under uniaxial stress a bar along the named direction with free sides, both by linear elasticity. Slopes are for the printed orientation under each equivalent plane or direction. The series takes at each sign the one that lowers the energy most, as if the defect could turn.", "notes": ["In this host relaxation volumes, and the slopes that follow from them, depend on the supercell's size. In r²SCAN a larger supercell changed 9 of 13 tested states' relaxation volumes in this host by 12 to 36%."], "host_crystal": {"space_group": "Fd-3m", "a_b_c_Å": {"HSE06": [5.686, 5.686, 5.686], "DD-r²SCAN": [5.667, 5.667, 5.667], "r²SCAN": [5.676, 5.676, 5.676]}, "volume_per_atom_Å3": {"HSE06": 22.98, "DD-r²SCAN": 22.75, "r²SCAN": 22.86}, "bulk_modulus_GPa": {"HSE06": 72, "DD-r²SCAN": 74, "r²SCAN": 72}, "elastic_constants_in_HSE06_GPa": {"C11": 128, "C12": 44, "C44": 68}, "band_gap_eV": {"HSE06": 0.74, "DD-r²SCAN": 0.67, "r²SCAN": 0.43}, "gap_under_pressure_meV_per_GPa": {"HSE06": 50.6, "DD-r²SCAN": 48.3, "r²SCAN": 46.5}}, "states": [{"charge": 0, "net_spin_μB": 0, "structure_in_HSE06": {"point_group_within_0.04_Å": "3m", "in_words": "One P has 3 Ge at 2.41 Å and 1 Ga at 2.44 Å, and lies on a site of Ge, which in the perfect crystal has 4 neighbours at a mean 2.46 Å. One Ga has 1 P at 2.44 Å and 3 Ge at 2.45 Å, and lies on a site of Ge, which in the perfect crystal has 4 neighbours at a mean 2.46 Å.", "nearest_atoms_Å": ["P -0.70 0.70 -0.70", "Ga 0.70 -0.70 0.70", "Ge -2.09 2.09 0.69", "Ge -2.09 -0.69 -2.09", "Ge 0.69 2.09 -2.09", "Ge 2.13 -2.13 -0.69", "Ge -0.69 -2.13 2.13", "Ge 2.13 0.69 2.13"]}, "Bader_charges_and_volumes_in_HSE06": "P -0.74 e and 25.5 Å³; Ga +0.52 e and 18.4 Å³", "elastic_dipole_eV": {"HSE06": [-1.9, -1.9, -1.9, 0.0, 0.0, 0.0], "DD-r²SCAN": [-2.0, -2.0, -2.0, 0.0, 0.0, 0.0], "r²SCAN": [-2.0, -2.0, -2.0, 0.0, 0.0, 0.0]}, "relaxation_volume_Å3": {"HSE06": -4.3, "DD-r²SCAN": -4.3, "r²SCAN": -4.4}, "slopes_of_the_formation_energy": {"meV_per_%_of_biaxial_strain": {"(0 0 1), (0 1 0), (1 0 0)": {"HSE06": 25, "DD-r²SCAN": 26, "r²SCAN": 25}}, "meV_per_%_of_strain_under_uniaxial_stress": {"[1 1 0], [1 -1 0], [1 0 -1], [0 1 1], [1 0 1], [0 1 -1]": {"HSE06": 12, "DD-r²SCAN": 13, "r²SCAN": 12}}}}], "agreement_of_the_methods": "Each of the defect's volumes and slopes has 3 methods. Of the 3 that aren't close to zero, they agree on every sign, and their range is a median 1% of the largest size.", "series_in_HSE06": {"hydrostatic_pressure": {"volume_change_%": [-1.5, 0.0, 1.5], "pressure_GPa": [1.13, 0.0, -1.04], "band_gap_eV": [0.796, 0.74, 0.686], "charge_0": {"change_in_formation_energy_meV": [-30, 0, 28], "mean_distance_from_P_to_its_3_nearest_Ge_Å": [2.397, 2.409, 2.421], "mean_distance_from_Ga_to_its_1_nearest_P_Å": [2.428, 2.44, 2.452]}}, "biaxial_strain_on_(0 0 1)_unless_another_is_named": {"strain_%": [-2.0, -1.0, 0.0, 1.0, 2.0], "stress_GPa": [-3.05, -1.47, 0.0, 1.36, 2.62], "volume_change_per_unit_strain": 1.3, "band_gap_eV": [0.715, 0.735, 0.74, 0.598, 0.45], "charge_0": {"change_in_formation_energy_meV": [-57, -27, 0, 24, 45], "mean_distance_from_P_to_its_3_nearest_Ge_Å": [2.388, 2.398, 2.409, 2.42, 2.43], "mean_distance_from_Ga_to_its_1_nearest_P_Å": [2.414, 2.427, 2.44, 2.454, 2.467]}}, "uniaxial_stress_along_[1 1 0]_unless_another_is_named": {"strain_%": [-1.0, 0.0, 1.0], "stress_GPa": [-1.42, 0.0, 1.35], "volume_change_per_unit_strain": 0.64, "band_gap_eV": [0.639, 0.74, 0.616], "charge_0": {"change_in_formation_energy_meV": [-13, 0, 12], "mean_distance_from_P_to_its_3_nearest_Ge_Å": [2.402, 2.409, 2.416], "mean_distance_from_Ga_to_its_1_nearest_P_Å": [2.439, 2.44, 2.441]}}}, "run_times": ["HSE06 relaxation and search for lower states of the perfect supercell, in the DFT code (256 atoms): 84 s on one H200.", "HSE06 relaxation and search for lower states, in the DFT code (256 atoms): 90 s on one H100.", "HSE06 relaxations and searches for lower states under strain of the perfect supercell, in the DFT code, 3 runs (256 atoms): 146 to 266 s each on one H200.", "HSE06 relaxations and searches for lower states under strain, in the DFT code (256 atoms): 633 s on one H100.", "DD-r²SCAN relaxation and search for lower states of the perfect supercell, in the DFT code (256 atoms): 108 s on one H200.", "DD-r²SCAN relaxation and search for lower states, in the DFT code (256 atoms): 109 s on one H100.", "r²SCAN relaxation and search for lower states of the perfect supercell, in the DFT code (256 atoms): 252 s on 32 vCPUs (AMD EPYC).", "r²SCAN relaxation and search for lower states, in the DFT code (256 atoms): 514 s on 32 vCPUs (AMD EPYC 9755)."]}